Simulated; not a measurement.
{"formula": "La2Pt4AlSn3", "space_group": "P-4m2", "property": "Bader charges", "method": {"name": "r²SCAN, with Bader's analysis of the density", "program": "our DFT code", "known_error": "In our tests on over 100 crystals, our DFT code's and VASP's mean charges of an element differed by 0.01 e in the median, and by about 0.3 e at most, in perchlorates, where our DFT code's match a calculation with all the electrons."}, "notes": ["Sites are numbered by element in the order of the structure's list, and are given only where an element's atoms differ by 0.05 e or more.", "A Bader charge is not an oxidation state: in a salt it's usually smaller, and in an alloy it also counts how the atoms share the space.", "Our own script averages the atoms' charges, and gives any maximum of the density on a bond between two like atoms of a non-metal or metalloid to those atoms.", "Electrons between the atoms, as in an electride, count as an atom's unless the density has a maximum there.", "The values leave out spin–orbit coupling."], "values": {"mean_charges_e": {"La": 1.64, "Pt": -1.61, "Al": 1.66, "Sn": 0.5}, "charges_of_unlike_sites_e": {"Pt1": -1.08, "Pt2": -1.08, "Pt3": -2.14}, "mean_basin_volumes_Å3": {"La": 22.5, "Pt": 26.9, "Al": 9.0, "Sn": 19.4}}, "structure": {"cell": {"a": 4.544, "c": 10.649}, "sites": [["La", "2g", 0, 0.5, 0.2512], ["Pt", "1a", 0, 0, 0], ["Pt", "1b", 0.5, 0.5, 0], ["Pt", "2g", 0, 0.5, 0.6231], ["Al", "1c", 0.5, 0.5, 0.5], ["Sn", "1d", 0, 0, 0.5], ["Sn", "2g", 0, 0.5, 0.8688]], "relaxed_in": "r²SCAN", "starting_structure": "a guess, made by putting other elements into a known structure and scaling its cell"}, "ground_state": {"method": "r²SCAN", "program": "our DFT code", "energy_above_hull_meV_per_atom": 43, "magnetic_order": "none"}, "run_times": {"this_property": ["Our DFT code, r²SCAN single point with Bader charges (10 atoms, 384 k-points): 43 s on 4 vCPUs (AMD EPYC)."]}}